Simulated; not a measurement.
{"formula": "TiTaMn", "space_group": "Imma", "property": "orbital make-up of the electronic states", "method": {"name": "r²SCAN, with Löwdin's projections of the states", "program": "our DFT code", "known_error": "In our tests on 61 crystals, our DFT code and VASP agreed within 0.05 eV on a centre and 1 point on a share nine times in ten, but another choice of orbitals often changes a share by 10 to 60% of itself, and typically moves a centre by 0.1 eV, or by 0.3 for an early metal's d and 0.7 for a metal's p."}, "notes": ["Our DFT code projects the states on free atoms' orbitals, made orthogonal by Löwdin's method, and our own script averages over energy, so counts and shares are approximate.", "A shell's centre is the mean energy of the middle 80% of its filled states, over all its element's atoms, and its marks are the means around their 10% and 90% points. Its count includes its share of the bonds, so a formally empty shell has one too.", "Energies are from the Fermi level, and states are counted down to −12 eV, or −17 for Ti 3d and Ta 5d. A shell may have gaps between its marks, so its centre is a mean and needn't be a level. Weight in a distant band can pull a mark far out, and the centre too.", "Densities of states are of both spins, and are converged to about 5%, except beside narrow peaks and in dips. Those at the Fermi level are averaged over about 0.1 eV, so beside a steep edge they take in its tail.", "The rest of the states lies in shells that aren't named, such as most elements' outer s, or in no orbital, as between the atoms. Most metals' empty p shells aren't projected on, so their neighbours' counts and shares take in part of that weight.", "These states are calculated without spin–orbit coupling, which would split Ta 5d.", "The remaining notes are on the crystal's structure and ground state.", "r²SCAN can give a metal moments that are too large, or that the real one lacks, and can choose the wrong order."], "values": {"filled_shells": {"Ti 3d": {"electrons_per_atom": 2.8, "centre_eV": -1.27, "lower_mark_eV": -3.3, "upper_mark_eV": -0.3}, "Ta 5d": {"electrons_per_atom": 4.2, "centre_eV": -2.1, "lower_mark_eV": -3.8, "upper_mark_eV": -0.6}, "Mn 3d": {"electrons_per_atom": 5.9, "centre_eV": -1.87, "lower_mark_eV": -3.4, "upper_mark_eV": -0.5}}, "states_at_the_fermi_level_per_eV_per_atom": 0.54, "mean_states_per_eV_per_atom_in_ranges_from_the_fermi_level": {"−1.5 to 0 eV": 1.39, "−0.3 to 0 eV": 0.83, "0 to 0.3 eV": 0.48, "0 to 1.5 eV": 0.96}, "shares_at_the_fermi_level_percent": {"Ti 3d": 31, "Ta 5d": 28, "Mn 3d": 27, "the rest": 14}, "states_at_the_fermi_level_per_eV_per_atom_of_its_element": {"Ti 3d": 0.5, "Ta 5d": 0.45, "Mn 3d": 0.44}}, "structure": {"cell": {"a": 5.161, "b": 5.394, "c": 6.923}, "sites": [["Ti", "4e", 0, 0.25, 0.6178], ["Ta", "4a", 0, 0, 0], ["Mn", "4c", 0.25, 0.25, 0.25]], "relaxed_in": "r²SCAN", "starting_structure": "a guess, made by putting other elements into a known structure and scaling its cell"}, "ground_state": {"method": "r²SCAN", "program": "our DFT code", "energy_above_hull_meV_per_atom": 123, "magnetic_order": "ferrimagnetic"}, "notes_on_the_results": {"notes": ["Within 1.5 eV of the Fermi level the density of states, per eV and atom and averaged over about 0.1 eV, is highest (1.87) at −0.75 eV. It stays above half of that from −2.63 to −0.18 eV, which reaches beyond those 1.5 eV. Within 1.5 eV of the Fermi level it is lowest (0.48) at +0.15 eV."]}, "run_times": {"this_property": ["Our DFT code, r²SCAN single point with density of states (6 atoms, 10×10×10 k-mesh, 18×18×18 k-mesh for the density of states, spin-polarised): 83 s on 16 vCPUs (Intel Xeon)."]}}